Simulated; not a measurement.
{"property": "how strain changes a point defect's energies", "host": "zinc-blende InP", "formula": "InP", "defect": "Pd on a site of In", "symbol": "Pd_In", "method": "Plane-wave PAW DFT, in a supercell of 256 sites with one k-point away from Γ, Gaussian smearing of 0.01 eV and no symmetry, at 0 K and without vibrations, dispersion or spin–orbit coupling. Each charge starts from its own lowest site, structure and spin, which a search of many sites, rebonded shapes and random moves had found in r²SCAN and HSE06, without strain. Other low shapes or spins were tried again here, and any that came lower was taken. HSE06 relaxed the atoms to 0.005 eV/Å without strain, and to 0.01 at each strain of the series. DD-r²SCAN and r²SCAN each moved the atoms again, without strain. Each method has its own lattice and elastic constants, and its cutoff's middle is 390 eV in HSE06, 450 eV in DD-r²SCAN and 450 eV in r²SCAN. DD-r²SCAN is a dielectric-dependent global hybrid on r²SCAN, whose 10.3% of exact exchange is the inverse of r²SCAN's optical permittivity. Each relaxed cell was searched for lower electronic states, with an open shell's net spin held. A strained one starts from the unstrained structure and magnetic order, so another form may come lower under strain. Dipoles come from the stress less the perfect supercell's, averaged over the defect's own symmetry. Charged formation energies have Kumagai and Oba's correction, with r²SCAN's static permittivity and its slope in the strain. Their dipoles take the band edge's own slope, in place of the program's estimated offset.", "known_error": "Against measurements, and as a share of their mean size, HSE06 missed the volumes of 12 dopants in Si, Ge, GaAs and diamond by 20% on average, the pressure shifts of 16 levels in Si, Ge, GaAs and InP by 19%, and the traceless dipoles of 6 defects in Si and diamond by 26%, with every clear sign right. Most of those levels' shifts are largely the band's own. No other host was checked, and so no oxide or nitride.", "definitions": "Strain and stress are positive in tension. The conventional cell's a lies along x and its b in the plane of x and y, and tensors are listed as xx, yy, zz, yz, xz and xy. The elastic dipole is minus the formation energy's slope in the strain, with the atoms' chemical potentials fixed. The relaxation volume is that energy's slope in the pressure, where 1 Å³ is 6.24 meV/GPa. It's the crystal's change of volume at a fixed number of sites. An atom's listed neighbours are only its nearest, and may leave out bonds that are over about a tenth longer. A charged defect's values depend on where its electrons go, and have the Fermi level tied to the valence band's top unless they name the conduction band. Where a strain splits either edge, dipoles and slopes take its mean, while the series takes the highest valence state and the lowest conduction one. Under biaxial strain the crystal is a film on the named plane with a free face, and under uniaxial stress a bar along the named direction with free sides, both by linear elasticity. Slopes are for the printed orientation under each equivalent plane or direction. The series takes at each sign the one that lowers the energy most, as if the defect could turn. Each charge is oriented and turned by itself, so the difference of two charges' printed slopes needn't be a level's.", "notes": ["At the charge +1: The search met a lower arrangement of the same atoms, as another defect or with the host rebuilt, so this one is only metastable.", "At the charge +1: Another spin lay close in the search, so the spin is uncertain.", "At the charge 0: Another spin lay close in the search, so the spin is uncertain.", "At the charge -1: Another spin lay close in the search, so the spin is uncertain.", "By the search it can also take the charge -2, at which it wasn't strained."], "host_crystal": {"space_group": "F-43m", "a_b_c_Å": {"HSE06": [5.902, 5.902, 5.902], "DD-r²SCAN": [5.892, 5.892, 5.892], "r²SCAN": [5.907, 5.907, 5.907]}, "volume_per_atom_Å3": {"HSE06": 25.7, "DD-r²SCAN": 25.57, "r²SCAN": 25.76}, "bulk_modulus_GPa": {"HSE06": 69, "DD-r²SCAN": 71, "r²SCAN": 68}, "elastic_constants_in_HSE06_GPa": {"C11": 100, "C12": 54, "C44": 47}, "band_gap_eV": {"HSE06": 1.36, "DD-r²SCAN": 1.53, "r²SCAN": 1.03}, "gap_under_pressure_meV_per_GPa": {"HSE06": 88.5, "DD-r²SCAN": 87.7, "r²SCAN": 85.5}, "dipole_to_add_per_unit_charge_for_the_conduction_band_in_HSE06_eV": [6.1, 6.1, 6.1, 0.0, 0.0, 0.0]}, "states": [{"charge": 1, "net_spin_μB": 2, "structure_in_HSE06": {"point_group_within_0.04_Å": "m", "in_words": "One Pd has 4 P at 2.36 to 2.39 Å, and lies on a site of In, which in the perfect crystal has 4 neighbours at a mean 2.56 Å. The largest moments, in μB, are 0.55 on Pd, 0.24 on P, 0.22 on P and 0.18 on P.", "nearest_atoms_Å": ["Pd 0.00 0.00 0.00", "P -1.39 1.29 1.40", "P 1.38 -1.30 1.42", "P -1.42 -1.31 -1.38", "P 1.41 1.33 -1.39"]}, "Bader_charges_and_volumes_in_HSE06": "Pd -0.02 e and 22.0 Å³; the perfect host's In +0.99 e and 21.4 Å³; the perfect host's P -0.99 e and 30.0 Å³", "elastic_dipole_eV": {"HSE06": [-3.9, -7.9, -3.9, -0.9, 0.1, 0.9], "DD-r²SCAN": [-3.9, -8.2, -3.9, 0.0, 0.0, 0.0], "r²SCAN": [-3.9, -8.0, -3.9, 0.0, 0.0, 0.0]}, "relaxation_volume_Å3": {"HSE06": -12.0, "DD-r²SCAN": -12.1, "r²SCAN": -12.4}, "relaxation_volume_with_the_Fermi_level_at_the_conduction_band_Å3": {"HSE06": 2.1, "DD-r²SCAN": 1.9, "r²SCAN": 1.3}, "slopes_of_the_formation_energy": {"meV_per_%_of_biaxial_strain": {"(0 0 1), (1 0 0)": {"HSE06": 76, "DD-r²SCAN": 79, "r²SCAN": 76}, "(0 1 0)": {"HSE06": -7, "DD-r²SCAN": -11, "r²SCAN": -8}}, "meV_per_%_of_strain_under_uniaxial_stress": {"[1 1 0], [0 1 -1]": {"HSE06": 29, "DD-r²SCAN": 39, "r²SCAN": 38}, "[1 -1 0], [0 1 1]": {"HSE06": 47, "DD-r²SCAN": 39, "r²SCAN": 38}, "[1 0 -1]": {"HSE06": -2, "DD-r²SCAN": -5, "r²SCAN": -4}, "[1 0 1]": {"HSE06": -5, "DD-r²SCAN": -5, "r²SCAN": -4}}}}, {"charge": 0, "net_spin_μB": 3, "structure_in_HSE06": {"point_group_within_0.04_Å": "-43m", "in_words": "One Pd has 4 P at 2.40 Å, and lies on a site of In, which in the perfect crystal has 4 neighbours at a mean 2.56 Å. The largest moments, in μB, are 0.93 on Pd, 0.28 on P, 0.28 on P and 0.28 on P.", "nearest_atoms_Å": ["Pd 0.00 0.00 0.00", "P -1.39 -1.39 -1.39", "P 1.39 1.39 -1.39", "P 1.39 -1.39 1.39", "P -1.39 1.39 1.39"]}, "Bader_charges_and_volumes_in_HSE06": "Pd +0.03 e and 22.2 Å³", "elastic_dipole_eV": {"HSE06": [-5.2, -5.2, -5.2, 0.0, 0.0, 0.0], "DD-r²SCAN": [-5.3, -5.3, -5.3, 0.0, 0.0, 0.0], "r²SCAN": [-5.3, -5.3, -5.3, 0.0, 0.0, 0.0]}, "relaxation_volume_Å3": {"HSE06": -12.0, "DD-r²SCAN": -12.0, "r²SCAN": -12.5}, "slopes_of_the_formation_energy": {"meV_per_%_of_biaxial_strain": {"(0 0 1), (0 1 0), (1 0 0)": {"HSE06": 48, "DD-r²SCAN": 48, "r²SCAN": 48}}, "meV_per_%_of_strain_under_uniaxial_stress": {"[1 1 0], [1 -1 0], [1 0 -1], [0 1 1], [0 1 -1], [1 0 1]": {"HSE06": 24, "DD-r²SCAN": 24, "r²SCAN": 24}}}}, {"charge": -1, "net_spin_μB": 2, "structure_in_HSE06": {"point_group_within_0.04_Å": "mm2", "in_words": "One Pd has 4 P at 2.40 to 2.41 Å, and lies on a site of In, which in the perfect crystal has 4 neighbours at a mean 2.56 Å. The largest moments, in μB, are 0.76 on Pd, 0.22 on P, 0.22 on P and 0.11 on P.", "nearest_atoms_Å": ["Pd 0.00 0.00 0.00", "P -1.47 -1.47 -1.19", "P 1.47 1.47 -1.20", "P 1.34 -1.34 1.48", "P -1.34 1.34 1.48"]}, "Bader_charges_and_volumes_in_HSE06": "Pd +0.02 e and 22.2 Å³", "elastic_dipole_eV": {"HSE06": [-4.5, -4.5, -7.2, 0.0, 0.0, 3.4], "DD-r²SCAN": [-4.7, -4.7, -7.4, 0.0, 0.0, 3.5], "r²SCAN": [-4.7, -4.7, -7.2, 0.0, 0.0, 3.3]}, "relaxation_volume_Å3": {"HSE06": -12.5, "DD-r²SCAN": -12.6, "r²SCAN": -12.9}, "relaxation_volume_with_the_Fermi_level_at_the_conduction_band_Å3": {"HSE06": -26.7, "DD-r²SCAN": -26.6, "r²SCAN": -26.6}, "slopes_of_the_formation_energy": {"meV_per_%_of_biaxial_strain": {"(0 0 1)": {"HSE06": 13, "DD-r²SCAN": 13, "r²SCAN": 14}, "(0 1 0), (1 0 0)": {"HSE06": 69, "DD-r²SCAN": 70, "r²SCAN": 68}}, "meV_per_%_of_strain_under_uniaxial_stress": {"[1 1 0]": {"HSE06": -28, "DD-r²SCAN": -29, "r²SCAN": -26}, "[1 -1 0]": {"HSE06": 41, "DD-r²SCAN": 41, "r²SCAN": 40}, "[1 0 -1], [0 1 1], [0 1 -1], [1 0 1]": {"HSE06": 34, "DD-r²SCAN": 35, "r²SCAN": 34}}}}], "levels": [{"transition": "(+1/0)", "above_the_valence_band_eV": {"HSE06": 0.08, "DD-r²SCAN": 0.14, "r²SCAN": 0.06}, "growth_of_its_distance_from_the_valence_band_meV_per_GPa": {"HSE06": 0, "DD-r²SCAN": 1, "r²SCAN": 0}, "growth_of_its_distance_from_the_conduction_band_meV_per_GPa": {"HSE06": 88, "DD-r²SCAN": 87, "r²SCAN": 86}}, {"transition": "(0/-1)", "above_the_valence_band_eV": {"HSE06": 0.71, "DD-r²SCAN": 0.78, "r²SCAN": 0.59}, "growth_of_its_distance_from_the_valence_band_meV_per_GPa": {"HSE06": -3, "DD-r²SCAN": -4, "r²SCAN": -3}, "growth_of_its_distance_from_the_conduction_band_meV_per_GPa": {"HSE06": 92, "DD-r²SCAN": 91, "r²SCAN": 88}}], "agreement_of_the_methods": "Each of the defect's volumes and slopes has 3 methods. Of the 18 that aren't close to zero, they agree on every sign, and their range is a median 3% of the largest size.", "series_in_HSE06": {"hydrostatic_pressure": {"volume_change_%": [-1.5, 0.0, 1.5], "pressure_GPa": [1.08, 0.0, -1.0], "band_gap_eV": [1.456, 1.364, 1.272], "charge_+1": {"change_in_formation_energy_meV": [-81, 0, 76], "the_same_at_the_conduction_band_meV": [11, 0, -16], "mean_distance_from_Pd_to_its_4_nearest_P_Å": [2.36, 2.372, 2.384]}, "charge_0": {"change_in_formation_energy_meV": [-80, 0, 76], "mean_distance_from_Pd_to_its_4_nearest_P_Å": [2.386, 2.4, 2.412]}, "charge_-1": {"change_in_formation_energy_meV": [-84, 0, 79], "mean_distance_from_Pd_to_its_4_nearest_P_Å": [2.389, 2.402, 2.415]}, "(+1/0)_above_the_valence_band_eV": [0.085, 0.084, 0.083], "(0/-1)_above_the_valence_band_eV": [0.706, 0.711, 0.714]}, "biaxial_strain_on_(0 0 1)_unless_another_is_named": {"strain_%": [-2.0, -1.0, 0.0, 1.0, 2.0], "stress_GPa": [-2.05, -0.99, 0.0, 0.94, 1.82], "volume_change_per_unit_strain": 0.93, "band_gap_eV": [1.398, 1.384, 1.364, 1.24, 1.119], "rise_of_the_valence_top_beyond_its_mean_slope_meV": [75, 36, 0, 66, 127], "what_spin–orbit_coupling_would_add_to_that_rise_meV": [-3, -2, 0, -21, -28], "charge_+1": {"plane": ["(0 0 1)", "(0 0 1)", null, "(0 1 0)", "(0 1 0)"], "change_in_formation_energy_meV": [-103, -48, 0, 52, 98], "the_same_at_the_conduction_band_meV": [-70, -28, 0, -72, -147], "mean_distance_from_Pd_to_its_4_nearest_P_Å": [2.356, 2.364, 2.372, 2.378, 2.384]}, "charge_0": {"change_in_formation_energy_meV": [-105, -50, 0, 46, 89], "mean_distance_from_Pd_to_its_4_nearest_P_Å": [2.384, 2.391, 2.4, 2.408, 2.416]}, "charge_-1": {"plane": ["(0 1 0)", "(0 1 0)", null, "(0 0 1)", "(0 0 1)"], "change_in_formation_energy_meV": [-285, -124, 0, -54, -104], "mean_distance_from_Pd_to_its_4_nearest_P_Å": [2.383, 2.393, 2.402, 2.41, 2.419]}, "(+1/0)_above_the_valence_band_eV": [0.082, 0.082, 0.084, 0.078, 0.075], "(0/-1)_above_the_valence_band_eV": [0.53, 0.636, 0.711, 0.611, 0.517]}, "uniaxial_stress_along_[1 1 0]_unless_another_is_named": {"strain_%": [-1.0, 0.0, 1.0], "stress_GPa": [-0.97, 0.0, 0.94], "volume_change_per_unit_strain": 0.46, "band_gap_eV": [1.339, 1.364, 1.302], "rise_of_the_valence_top_beyond_its_mean_slope_meV": [51, 0, 32], "what_spin–orbit_coupling_would_add_to_that_rise_meV": [-18, 0, -8], "charge_+1": {"direction": ["[1 -1 0]", null, "[1 0 1]"], "change_in_formation_energy_meV": [-20, 0, 26], "the_same_at_the_conduction_band_meV": [-45, 0, -37], "mean_distance_from_Pd_to_its_4_nearest_P_Å": [2.37, 2.372, 2.375]}, "charge_0": {"change_in_formation_energy_meV": [-25, 0, 23], "mean_distance_from_Pd_to_its_4_nearest_P_Å": [2.396, 2.4, 2.404]}, "charge_-1": {"direction": ["[1 -1 0]", null, "[1 1 0]"], "change_in_formation_energy_meV": [-94, 0, -60], "mean_distance_from_Pd_to_its_4_nearest_P_Å": [2.398, 2.402, 2.406]}, "(+1/0)_above_the_valence_band_eV": [0.079, 0.084, 0.081], "(0/-1)_above_the_valence_band_eV": [0.642, 0.711, 0.627]}}, "run_times": ["r²SCAN relaxation and search for lower states of the perfect supercell, in the DFT code (256 atoms): 167 s on 32 vCPUs (AMD EPYC).", "r²SCAN relaxation, in the DFT code, 4 runs (256 atoms): 278 to 993 s each on 32 vCPUs (AMD EPYC 9755).", "r²SCAN relaxation, in the DFT code, 2 runs (256 atoms): 382 to 427 s each on 16 vCPUs (Intel Xeon 6975P-C).", "HSE06 relaxation and search for lower states of the perfect supercell, in the DFT code (256 atoms): 72 s on one H200.", "HSE06 relaxation, in the DFT code, 6 runs (256 atoms): 21 to 47 s each on one H100.", "HSE06 relaxation and search for lower states, in the DFT code, 3 runs (256 atoms): 69 to 173 s each on one H100.", "HSE06 relaxations and searches for lower states under strain of the perfect supercell, in the DFT code, 5 runs (256 atoms): 112 to 225 s each on one H200.", "HSE06 relaxations and searches for lower states under strain of the perfect supercell, in the DFT code (256 atoms): 220 s on one H100.", "HSE06 relaxations and searches for lower states under strain, in the DFT code, 3 runs (256 atoms): 582 to 788 s each on one H100.", "DD-r²SCAN relaxation and search for lower states of the perfect supercell, in the DFT code (256 atoms): 83 s on one H200.", "DD-r²SCAN relaxation and search for lower states, in the DFT code, 3 runs (256 atoms): 101 to 170 s each on one H100.", "r²SCAN relaxation and search for lower states, in the DFT code, 3 runs (256 atoms): 559 to 741 s each on 32 vCPUs (AMD EPYC 9755)."]}